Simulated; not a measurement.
{"formula": "FrBrCl2", "space_group": "R-3m", "property": "band gap", "method": {"name": "HSE06, without phonons or spin–orbit coupling, but for the values that name the coupling", "program": "dft", "known_error": "In our tests on 150 semiconductors to which it gave 1 to 4 eV, HSE06 missed the measured gap by 0.3 eV on average, and was up to about 1 eV too narrow in ionic ones."}, "notes": ["HSE06's band edges were sought on its k-mesh, at points where the ground state's bands lie at or near their edges, and where its own levels pointed to a narrower gap. So a place that symmetry doesn't fix is usually taken from those bands, and is only rough.", "The change that spin–orbit coupling makes to the gap is from HSE06 made self-consistent with it.", "Coordinates of k are in the reciprocal axes of the conventional cell.", "The remaining notes are on the crystal's structure and ground state.", "Nearly all the compounds of Fr from which the hull is built are copies of like elements' compounds, so a missing competing phase is likelier than usual."], "values": {"band_gap_eV": 3.62, "gap_type": "indirect", "valence_top_at": "zone-boundary point k = (0, 0.5, 1)", "conduction_bottom_at": "near k = (0, 0, 0.6)", "least_direct_gap_eV": 3.89, "least_direct_gap_at": "near k = (0, 0.58, 0.61)", "band_gap_with_spin_orbit_eV": 3.59, "least_direct_gap_with_spin_orbit_eV": 3.84}, "structure": {"cell": {"a": 6.23, "c": 11.828}, "sites": [["Fr", "3a", 0, 0, 0], ["Br", "3b", 0, 0, 0.5], ["Cl", "6c", 0, 0, 0.2965]], "relaxed_in": "r²SCAN+rVV10", "starting_structure": "a guess, made by putting other elements into another crystal's structure, with its cell estimated from like compounds, by learned potentials and a fit to DFT's volumes"}, "ground_state": {"method": "r²SCAN+rVV10", "program": "dft", "energy_above_hull_meV_per_atom": 0, "band_gap_eV": 2.67, "band_gap_with_spin_orbit_eV": 2.64, "magnetic_order": "none"}, "run_times": {"this_property": ["HSE06 single point with band energies, 2 runs (4 atoms, bands at 3 k-points): 8 s (3×3×3 k-mesh) and 10 s (80 k-points) on 16 vCPUs (Intel Xeon).", "HSE06+SOC single point with band energies (4 atoms, 3×3×3 k-mesh, bands at 3 k-points): 2.6 min on 16 vCPUs (Intel Xeon).", "Together these used 46 vCPU-minutes."]}}